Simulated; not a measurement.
{"formula": "Sr3InAlO6", "space_group": "R-3c", "property": "orbital make-up of the electronic states", "method": {"name": "r²SCAN, with Löwdin's projections of the states", "program": "our DFT code", "known_error": "In our tests on 61 crystals, our DFT code and VASP agreed within 0.05 eV on a centre and 1 point on a share nine times in ten, but another choice of orbitals often changes a share by 10 to 60% of itself, and typically moves a centre by 0.1 eV, or by 0.3 for an early metal's d and 0.7 for a metal's p."}, "notes": ["Our DFT code projects the states on free atoms' orbitals, made orthogonal by Löwdin's method, and our own script averages over energy, so counts and shares are approximate.", "A shell's centre is the mean energy of the middle 80% of its filled states, over all its element's atoms, and its marks are the means around their 10% and 90% points. Its count includes its share of the bonds, so a formally empty shell has one too.", "What a shell has below the lowest energy that is counted, as in the 2s bands of N, O and F, is left out, so its count can be short.", "Energies are from the valence-band top, and states are counted down to −12 eV, or −17 for In 5s. A shell may have gaps between its marks, so its centre is a mean and needn't be a level. Weight in a distant band can pull a mark far out, and the centre too.", "The shares of the highest filled and the lowest empty state are means over any states that are degenerate with them. Those within 0.3 eV can differ, since a flatter band nearby can outweigh that state.", "The empty d shell of Sr is projected on for the shares, and not for the counts.", "The d shell of Sr is wide enough to take in part of the neighbours' states, so its weight in the filled states can be too high.", "These states are calculated without spin–orbit coupling, which would split In 5p.", "The remaining notes are on the crystal's structure and ground state.", "The gap in r²SCAN is typically 20 to 30% too narrow, by our tests."], "caution": "Some of these results are doubtful; see the notes after them.", "values": {"filled_shells": {"In 5s": {"electrons_per_atom": 0.6, "centre_eV": -4.62, "lower_mark_eV": -4.8, "upper_mark_eV": -3.2}, "In 5p": {"electrons_per_atom": 0.8, "centre_eV": -2.51, "lower_mark_eV": -3.3, "upper_mark_eV": -1.3}, "Al 3p": {"electrons_per_atom": 0.6, "centre_eV": -2.79, "lower_mark_eV": -3.8, "upper_mark_eV": -1.9}, "O 2p": {"electrons_per_atom": 5.2, "centre_eV": -1.5, "lower_mark_eV": -3.6, "upper_mark_eV": -0.2}}, "shares_within_0.3_eV_of_the_valence_band_top_percent": {"O 2p": 94, "Sr 4d": 3, "the rest": 3}, "shares_within_0.3_eV_of_the_conduction_band_bottom_percent": {"In 5s": 20, "O 2p": 16, "Sr 4d": 7, "the rest": 56}, "shares_of_the_highest_filled_state_percent": {"O 2p": 95, "Sr 4d": 2, "the rest": 3}, "shares_of_the_lowest_empty_state_percent": {"In 5s": 19, "O 2p": 13, "Sr 4d": 6, "the rest": 61}}, "structure": {"cell": {"a": 9.662, "c": 11.027}, "sites": [["Sr", "18e", 0.364, 0, 0.25], ["In", "6a", 0, 0, 0.25], ["Al", "6b", 0, 0, 0], ["O", "36f", 0.0201, 0.1694, 0.3922]], "relaxed_in": "r²SCAN", "starting_structure": "a guess, made by putting other elements into another crystal's structure, and relaxing or resizing it with learned potentials"}, "ground_state": {"method": "r²SCAN", "program": "our DFT code", "energy_above_hull_meV_per_atom": 9, "magnetic_order": "none"}, "notes_on_the_results": {"notes": ["The rest of the states lies in shells that aren't named, such as most elements' outer s, or in no orbital, as between the atoms. At the conduction-band bottom it is so large that the named shells are a poor description. Most metals' empty p shells aren't projected on, so their neighbours' counts and shares take in part of that weight."]}, "run_times": {"this_property": ["Our DFT code, r²SCAN single point with density of states, 2 runs (22 atoms, 4×4×4 k-mesh, 9×9×9 k-mesh for the density of states): 23 to 34 s each on 16 vCPUs (AMD EPYC).", "Of these, the runs added for the analysis of the shells (methods run: r²SCAN) used 6.1 vCPU-minutes.", "Of these, the runs added for the analysis of the band edges (methods run: r²SCAN) used 9.1 vCPU-minutes.", "A calculation may also rest on runs that weren't added for it."]}}